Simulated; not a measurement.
{"subject": "Diffusion of Si along the Σ5 (001) twist boundary of Rh (fcc)", "series": ["Solutes and the host's own atoms diffusing along the Σ5 (001) twist boundary of Rh (fcc), in which the moving element changes", "Diffusion of Si along grain boundaries of Rh (fcc), in which the boundary changes", "Diffusion of Si along the Σ5 (001) twist boundary of metals, in which the host changes"], "method": "Plane-wave PAW r²SCAN, at a cutoff of 450 eV, with no spin–orbit coupling, zero-point energy, tunnelling or entropy. The periodic cell has 150 sites and one defect, 8.5 Å from its images. Its size is fixed, as are the atoms at its second boundary, 13.6 Å away on one side and 15.4 Å on the other side. The perfect crystal's cell has 108 sites, and meshes that are about as dense. A learned potential proposed the defect's forms and the hops between them, some of several atoms at once, within about 4.5 Å of the boundary. An optimiser of ours then relaxed on r²SCAN's forces the forms that might be lowest, and the forms and saddles of the lowest routes, aiming at 0.03 eV/Å, on 5 k-points and with a Gaussian smearing of 0.25 eV. Those runs had no spin. It passed by those of the host's hops that the potential, corrected by the case's DFT results, put about 0.3 eV or more under their route's top. Hops in which atoms pass from site to site in a ring round the cell were left out. Each relaxed hop was traced from end to end, in steps that move no atom by more than about 1 Å, so a short one may have no points but its ends and its top. No frequencies were calculated. Each energy is a single point on 27 k-points, with a search for lower electronic states, extrapolated from a smearing of 0.15 eV. There the program solves a few k-points and interpolates to the rest, and the search's trials take a coarser mesh. The other methods are such single points on r²SCAN's deciding structures, on 27 k-points, scaled to their own volume of Rh: PBEsol (360 eV, lengths × 0.9943) and RPBE (360 eV, lengths × 1.0142). Lengths, charges and moments are r²SCAN's. A route is a chain of hops that carries Si on without end, at least partly along the named direction, and its migration barrier is its highest point over that defect's lowest form. A guest and its vacancy or extra atom travel together, within about half the cell's width, so routes on which they part are left out. Each activation energy counts from the lowest state in its own cell, so where the boundary binds the mover it can have a higher one than the crystal and still carry more. An activation energy adds the cost of forming that defect from the lowest state of Si in the same cell, with the host's atoms taken from or given to the perfect crystal.", "known_errors": "In random cases without a gap, a second search, twice as hard and on another potential, changed the easiest direction's value by 0.03 eV on average (2% of the mean value), and by over 0.1 eV in 4 of 32, and the other direction's by 0.02 eV on average (1% of the mean value), and by over 0.1 eV in 3 of 32. In tests, mostly of metals' grain boundaries, a new search in a cell of about twice the area changed the easiest direction's value by 0.15 eV on average (8% of the mean value), and by over 0.1 eV in 7 of 12, and the other direction's by 0.13 eV on average (6% of the mean value), and by over 0.1 eV in 3 of 11. One ordered boundary or interface at 0 K isn't a real one, which is more disordered and has many routes.", "lab_check": "This sort missed its lab check, of activation energies in metals. Differences between guests in one metal were off by 0.41 eV, or 148% of their measured size. Differences between metals' self-diffusion were off by 0.50 eV, or 54% of their measured size. Most guests' measurements are of the triple product, which includes segregation, and were compared with the route's top over the guest in the perfect crystal. The median of three of our higher-energy boundaries stood for a polycrystal. Each was taken in its easiest direction, though a real polycrystal needs the harder ones too.", "clean_boundary": {"method": "r²SCAN", "crystal": "fcc", "sigma": 5, "disorientation_deg": 36.87, "energy_J_m2": 1.203, "excess_volume_A": 0.25, "work_of_separation_J_m2": 4.09, "roomiest_hole_radius_A": 2.0, "roomiest_hole_radius_in_the_bulk_A": 1.9, "repeat_in_coincidence_cells": 1, "found_by": "A search of 1,241 trials on interatomic potentials, ranked by the learned PET-MAD, varied the grains' slide, the boundary's number of atoms and its repeat, at the crystal's composition. r²SCAN relaxed the lowest candidates, and this is the lowest of those that ended soundly, or the simplest that ties with it. Another form lies within 3% of its energy."}, "in_the_perfect_crystal": [{"defect": "Si on a site", "searched": {"PET-MAD": {"starts": 5, "forms": 1}, "r²SCAN": {"forms": 1}}, "forms": [{"form": "A", "Si": {"neighbours_A": {"Rh": [2.66, 2.66, 2.66, 2.66, 2.66, 2.66, 2.66, 2.66, 2.66, 2.66, 2.66, 2.66]}, "next_atom_beyond_those_A": 3.8, "Voronoi_volume_A3": 13.3, "from_the_nearest_Rh_site_A": 0.0, "Bader_charge_e": 0.66}, "over_the_lowest_form_eV": {"r²SCAN": 0.0}}], "lowest_form_over_the_lowest_state_of_Si_here_eV": {"r²SCAN": 0.0, "PBEsol": 0.0, "RPBE": 0.0}}, {"defect": "Si in place of Rh, with one Rh vacancy", "searched": {"PET-MAD": {"starts": 20, "forms": 5, "paths": 9}, "r²SCAN": {"forms": 1, "paths": 2}}, "forms": [{"form": "A", "Si": {"neighbours_A": {"Rh": [2.6, 2.6, 2.6, 2.6, 2.66, 2.66, 2.68, 2.68, 2.68, 2.68, 2.69]}, "next_atom_beyond_those_A": 3.75, "Voronoi_volume_A3": 14.1, "from_the_nearest_Rh_site_A": 0.04, "Bader_charge_e": 0.65}, "emptiest_Rh_site_before_it_was_emptied": {"neighbours_A": {"Rh": [2.69, 2.69, 2.69, 2.69, 2.69, 2.69, 2.69, 2.69, 2.69, 2.69, 2.69, 2.69]}, "next_atom_beyond_those_A": 3.8, "Voronoi_volume_A3": 13.7}, "nearest_atom_to_that_site_now_A": 2.61, "Si_to_that_A": 2.65, "over_the_lowest_form_eV": {"r²SCAN": 0.0}}], "lowest_form_over_the_lowest_state_of_Si_here_eV": {"r²SCAN": 1.71, "PBEsol": 1.93, "RPBE": 1.59}, "main_hops": [{"hop": 1, "between_forms": ["A", "A"], "atoms_that_move_A": [["Si", 2.61]], "Si_at_the_top": {"neighbours_A": {"Rh": [2.32, 2.32, 2.32, 2.32]}, "next_atom_beyond_those_A": 2.96, "Voronoi_volume_A3": 16.3, "Bader_charge_e": 1.23}, "top_over_its_two_ends_eV": {"r²SCAN": [0.42, 0.42]}, "top_over_the_lowest_form_eV": {"r²SCAN": 0.42}}, {"hop": 2, "between_forms": ["A", "A"], "atoms_that_move_A": [["Rh", 2.55]], "Rh_at_the_top": {"neighbours_A": {"Si": [2.28], "Rh": [2.44, 2.51, 2.71, 2.71, 2.72]}, "next_atom_beyond_those_A": 3.19, "Voronoi_volume_A3": 17.2, "Bader_charge_e": -0.29}, "top_over_its_two_ends_eV": {"r²SCAN": [1.15, 1.15]}, "top_over_the_lowest_form_eV": {"r²SCAN": 1.15}}], "lowest_route_in_any_direction": {"hops_in_a_repeat": 4, "repeat_A": 2.69, "highest_hop": 2, "migration_barrier_eV": {"r²SCAN": 1.15, "PBEsol": 1.31, "RPBE": 1.03}}}, {"defect": "Si as an interstitial, or on a site beside an interstitial Rh atom", "not_calculated": "The learned potential put this defect's forms, and any routes that it found, over 1 eV above another's."}], "at_the_boundary": [{"defect": "Si on a site", "searched": {"PET-MAD": {"starts": 36, "forms": 20}, "r²SCAN": {"forms": 8}}, "forms": [{"form": "A", "Si": {"height_A": 1.26, "neighbours_A": {"Rh": [2.34, 2.51, 2.53, 2.54, 2.55, 2.6, 2.6, 2.66, 2.75, 2.83]}, "next_atom_beyond_those_A": 3.62, "Voronoi_volume_A3": 13.4, "from_the_nearest_Rh_site_A": 0.14, "Bader_charge_e": 0.86}, "over_the_lowest_form_eV": {"r²SCAN": 0.0}}], "lowest_form_over_the_lowest_state_of_Si_here_eV": {"r²SCAN": 0.0, "PBEsol": 0.0, "RPBE": 0.0}}, {"defect": "Si in place of Rh, with one Rh vacancy", "searched": {"PET-MAD": {"starts": 292, "forms": 330, "paths": 732}, "r²SCAN": {"forms": 60, "paths": 40, "further_tops_looked_at": 44}}, "forms": [{"form": "A", "Si": {"height_A": 0.68, "neighbours_A": {"Rh": [2.38, 2.42, 2.43, 2.43, 2.61, 2.68, 2.68, 2.77]}, "next_atom_beyond_those_A": 3.32, "Voronoi_volume_A3": 15.2, "from_the_nearest_Rh_site_A": 1.37, "Bader_charge_e": 0.91}, "emptiest_Rh_site_before_it_was_emptied": {"height_A": 1.15, "neighbours_A": {"Rh": [2.46, 2.63, 2.64, 2.64, 2.65, 2.66, 2.66, 2.7, 2.72, 2.78]}, "next_atom_beyond_those_A": 3.43, "Voronoi_volume_A3": 14.5}, "nearest_atom_to_that_site_now_A": 1.6, "Si_to_that_A": 1.6, "over_the_lowest_form_eV": {"r²SCAN": 0.0}}, {"form": "B", "Si": {"height_A": 1.16, "neighbours_A": {"Rh": [2.38, 2.52, 2.53, 2.56, 2.57, 2.62, 2.62, 2.63, 2.64, 2.79]}, "next_atom_beyond_those_A": 3.68, "Voronoi_volume_A3": 13.4, "from_the_nearest_Rh_site_A": 0.2, "Bader_charge_e": 0.8}, "emptiest_Rh_site_before_it_was_emptied": {"height_A": 1.15, "neighbours_A": {"Rh": [2.47, 2.63, 2.64, 2.64, 2.65, 2.66, 2.66, 2.7, 2.72, 2.77]}, "next_atom_beyond_those_A": 3.42, "Voronoi_volume_A3": 14.5}, "nearest_atom_to_that_site_now_A": 1.54, "Si_to_that_A": 3.54, "host_atoms_well_off_their_sites": 1, "over_the_lowest_form_eV": {"r²SCAN": 0.07}}, {"form": "C", "Si": {"height_A": 1.19, "neighbours_A": {"Rh": [2.36, 2.54, 2.54, 2.58, 2.58, 2.58, 2.59, 2.62, 2.68, 2.79]}, "next_atom_beyond_those_A": 3.67, "Voronoi_volume_A3": 13.4, "from_the_nearest_Rh_site_A": 0.1, "Bader_charge_e": 0.81}, "emptiest_Rh_site_before_it_was_emptied": {"height_A": 1.15, "neighbours_A": {"Rh": [2.46, 2.63, 2.64, 2.64, 2.65, 2.66, 2.66, 2.7, 2.73, 2.78]}, "next_atom_beyond_those_A": 3.42, "Voronoi_volume_A3": 14.5}, "nearest_atom_to_that_site_now_A": 2.18, "Si_to_that_A": 3.47, "over_the_lowest_form_eV": {"r²SCAN": 0.17}}, {"form": "D", "Si": {"height_A": 1.19, "neighbours_A": {"Rh": [2.36, 2.54, 2.54, 2.58, 2.58, 2.58, 2.59, 2.62, 2.68, 2.79]}, "next_atom_beyond_those_A": 3.66, "Voronoi_volume_A3": 13.4, "from_the_nearest_Rh_site_A": 0.1, "Bader_charge_e": 0.81}, "emptiest_Rh_site_before_it_was_emptied": {"height_A": 1.15, "neighbours_A": {"Rh": [2.46, 2.63, 2.64, 2.64, 2.65, 2.66, 2.66, 2.7, 2.73, 2.78]}, "next_atom_beyond_those_A": 3.42, "Voronoi_volume_A3": 14.5}, "nearest_atom_to_that_site_now_A": 2.18, "Si_to_that_A": 3.47, "over_the_lowest_form_eV": {"r²SCAN": 0.18}}, {"form": "E", "Si": {"height_A": 1.19, "neighbours_A": {"Rh": [2.36, 2.54, 2.54, 2.57, 2.58, 2.59, 2.59, 2.63, 2.67, 2.79]}, "next_atom_beyond_those_A": 3.67, "Voronoi_volume_A3": 13.4, "from_the_nearest_Rh_site_A": 0.09, "Bader_charge_e": 0.81}, "emptiest_Rh_site_before_it_was_emptied": {"height_A": 1.15, "neighbours_A": {"Rh": [2.46, 2.63, 2.64, 2.64, 2.65, 2.66, 2.66, 2.7, 2.72, 2.78]}, "next_atom_beyond_those_A": 3.42, "Voronoi_volume_A3": 14.5}, "nearest_atom_to_that_site_now_A": 2.18, "Si_to_that_A": 3.47, "over_the_lowest_form_eV": {"r²SCAN": 0.18}}], "lowest_form_over_the_lowest_state_of_Si_here_eV": {"r²SCAN": 1.09, "PBEsol": 1.23, "RPBE": 1.01}, "main_hops": [{"hop": 1, "between_forms": ["one that isn't listed", "one that isn't listed"], "atoms_that_move_A": [["Rh", 1.67], ["Si", 1.31], ["Rh", 0.8]], "Si_at_the_top": {"height_A": 1.16, "neighbours_A": {"Rh": [2.38, 2.46, 2.46, 2.56, 2.61, 2.65, 2.65, 2.72, 2.77, 2.94]}, "next_atom_beyond_those_A": 3.62, "Voronoi_volume_A3": 14.1, "Bader_charge_e": 0.87}, "top_over_the_lowest_form_eV": {"r²SCAN": 0.61}}, {"hop": 2, "between_forms": ["one that isn't listed", "one that isn't listed"], "atoms_that_move_A": [["Si", 3.59], ["Rh", 1.3]], "Si_at_the_top": {"height_A": 0.62, "neighbours_A": {"Rh": [2.29, 2.29, 2.3, 2.42, 2.47]}, "next_atom_beyond_those_A": 2.76, "Voronoi_volume_A3": 14.3, "Bader_charge_e": 1.21}, "top_over_the_lowest_form_eV": {"r²SCAN": 0.62}}, {"hop": 3, "between_forms": ["D", "C"], "atoms_that_move_A": [["Si", 3.52]], "Si_at_the_top": {"height_A": 0.61, "neighbours_A": {"Rh": [2.29, 2.29, 2.3, 2.43, 2.47]}, "next_atom_beyond_those_A": 2.77, "Voronoi_volume_A3": 14.3, "Bader_charge_e": 1.21}, "top_over_its_two_ends_eV": {"r²SCAN": [0.45, 0.46]}, "top_over_the_lowest_form_eV": {"r²SCAN": 0.63}}, {"hop": 4, "between_forms": ["one that isn't listed", "one that isn't listed"], "atoms_that_move_A": [["Rh", 1.68], ["Si", 1.34], ["Rh", 0.85]], "Si_at_the_top": {"height_A": 1.17, "neighbours_A": {"Rh": [2.38, 2.46, 2.46, 2.56, 2.61, 2.63, 2.65, 2.71, 2.77, 2.93]}, "next_atom_beyond_those_A": 3.62, "Voronoi_volume_A3": 14.0, "Bader_charge_e": 0.88}, "top_over_the_lowest_form_eV": {"r²SCAN": 0.64}}, {"hop": 5, "between_forms": ["one that isn't listed", "one that isn't listed"], "atoms_that_move_A": [["Rh", 1.67], ["Si", 1.32], ["Rh", 0.87]], "Si_at_the_top": {"height_A": 1.17, "neighbours_A": {"Rh": [2.38, 2.46, 2.46, 2.57, 2.61, 2.63, 2.64, 2.71, 2.76, 2.93]}, "next_atom_beyond_those_A": 3.63, "Voronoi_volume_A3": 14.0, "Bader_charge_e": 0.87}, "top_over_the_lowest_form_eV": {"r²SCAN": 0.64}}, {"hop": 6, "between_forms": ["one that isn't listed", "one that isn't listed"], "atoms_that_move_A": [["Rh", 1.67], ["Si", 1.32], ["Rh", 0.91]], "Si_at_the_top": {"height_A": 1.17, "neighbours_A": {"Rh": [2.37, 2.46, 2.46, 2.55, 2.62, 2.63, 2.66, 2.72, 2.77, 2.93]}, "next_atom_beyond_those_A": 3.62, "Voronoi_volume_A3": 14.0, "Bader_charge_e": 0.88}, "top_over_the_lowest_form_eV": {"r²SCAN": 0.65}}, {"hop": 7, "between_forms": ["B", "E"], "atoms_that_move_A": [["Si", 3.58], ["Rh", 1.32]], "Si_at_the_top": {"height_A": 0.62, "neighbours_A": {"Rh": [2.29, 2.29, 2.3, 2.42, 2.47]}, "next_atom_beyond_those_A": 2.77, "Voronoi_volume_A3": 14.3, "Bader_charge_e": 1.21}, "top_over_its_two_ends_eV": {"r²SCAN": [0.58, 0.46]}, "top_over_the_lowest_form_eV": {"r²SCAN": 0.65}}], "lowest_route_along_[310]": {"hops_in_a_repeat": 19, "repeat_A": {"[310]": 6.01, "[-130]": 0.0}, "highest_hop": 7, "migration_barrier_eV": {"r²SCAN": 0.65, "PBEsol": 0.74, "RPBE": 0.57}}, "lowest_route_along_[-130]": {"hops_in_a_repeat": 19, "repeat_A": {"[310]": 0.0, "[-130]": 6.01}, "highest_hop": 5, "migration_barrier_eV": {"r²SCAN": 0.64, "PBEsol": 0.72, "RPBE": 0.56}}}, {"defect": "Si as an interstitial, or on a site beside an interstitial Rh atom", "searched": {"PET-MAD": {"starts": 260, "forms": 87, "paths": 617}, "r²SCAN": {"forms": 12, "paths": 6, "further_tops_looked_at": 29}}, "forms": [{"form": "A", "Si": {"height_A": 0.95, "neighbours_A": {"Rh": [2.22, 2.3, 2.3, 2.32, 2.32, 2.51, 2.51]}, "next_atom_beyond_those_A": 3.0, "Voronoi_volume_A3": 11.8, "from_the_nearest_Rh_site_A": 1.36, "Bader_charge_e": 1.57}, "Rh_atom_farthest_off_a_site": {"height_A": 0.7, "neighbours_A": {"Si": [2.32], "Rh": [2.51, 2.53, 2.57, 2.66, 2.66, 2.67, 2.7, 2.73, 2.8, 2.84]}, "next_atom_beyond_those_A": 3.68, "Voronoi_volume_A3": 13.4, "from_the_nearest_Rh_site_A": 1.39}, "Si_to_that_A": 2.32, "host_atoms_well_off_their_sites": 4, "over_the_lowest_form_eV": {"r²SCAN": 0.0}}, {"form": "B", "Si": {"height_A": 0.95, "neighbours_A": {"Rh": [2.22, 2.3, 2.3, 2.31, 2.32, 2.51, 2.51]}, "next_atom_beyond_those_A": 3.0, "Voronoi_volume_A3": 11.8, "from_the_nearest_Rh_site_A": 1.36, "Bader_charge_e": 1.57}, "Rh_atom_farthest_off_a_site": {"height_A": 0.7, "neighbours_A": {"Si": [2.32], "Rh": [2.51, 2.53, 2.57, 2.65, 2.66, 2.67, 2.7, 2.73, 2.8, 2.84]}, "next_atom_beyond_those_A": 3.68, "Voronoi_volume_A3": 13.4, "from_the_nearest_Rh_site_A": 1.4}, "Si_to_that_A": 2.32, "host_atoms_well_off_their_sites": 4, "over_the_lowest_form_eV": {"r²SCAN": 0.01}}, {"form": "C", "Si": {"height_A": 0.94, "neighbours_A": {"Rh": [2.22, 2.3, 2.3, 2.31, 2.32, 2.51, 2.51]}, "next_atom_beyond_those_A": 3.0, "Voronoi_volume_A3": 11.8, "from_the_nearest_Rh_site_A": 1.36, "Bader_charge_e": 1.57}, "Rh_atom_farthest_off_a_site": {"height_A": 0.69, "neighbours_A": {"Si": [2.32], "Rh": [2.51, 2.53, 2.57, 2.66, 2.66, 2.67, 2.7, 2.73, 2.8, 2.84]}, "next_atom_beyond_those_A": 3.68, "Voronoi_volume_A3": 13.4, "from_the_nearest_Rh_site_A": 1.39}, "Si_to_that_A": 2.32, "host_atoms_well_off_their_sites": 4, "over_the_lowest_form_eV": {"r²SCAN": 0.04}}, {"form": "D", "Si": {"height_A": 1.64, "neighbours_A": {"Rh": [2.21, 2.26, 2.28, 2.33, 2.35, 2.37, 2.56, 2.6, 2.7]}, "next_atom_beyond_those_A": 3.29, "Voronoi_volume_A3": 10.7, "from_the_nearest_Rh_site_A": 0.71, "Bader_charge_e": 1.53}, "Rh_atom_farthest_off_a_site": {"height_A": 0.72, "neighbours_A": {"Si": [2.21], "Rh": [2.51, 2.52, 2.52, 2.57, 2.64, 2.7, 2.83, 2.83]}, "next_atom_beyond_those_A": 2.99, "Voronoi_volume_A3": 13.7, "from_the_nearest_Rh_site_A": 1.4}, "Si_to_that_A": 2.21, "host_atoms_well_off_their_sites": 8, "over_the_lowest_form_eV": {"r²SCAN": 0.14}}, {"form": "E", "Si": {"height_A": 1.64, "neighbours_A": {"Rh": [2.21, 2.26, 2.28, 2.33, 2.35, 2.36, 2.57, 2.61, 2.69]}, "next_atom_beyond_those_A": 3.3, "Voronoi_volume_A3": 10.7, "from_the_nearest_Rh_site_A": 0.71, "Bader_charge_e": 1.53}, "Rh_atom_farthest_off_a_site": {"height_A": 0.72, "neighbours_A": {"Si": [2.21], "Rh": [2.51, 2.52, 2.52, 2.57, 2.64, 2.7, 2.83, 2.83]}, "next_atom_beyond_those_A": 2.99, "Voronoi_volume_A3": 13.7, "from_the_nearest_Rh_site_A": 1.41}, "Si_to_that_A": 2.21, "host_atoms_well_off_their_sites": 8, "over_the_lowest_form_eV": {"r²SCAN": 0.14}}, {"form": "F", "Si": {"height_A": 1.64, "neighbours_A": {"Rh": [2.21, 2.26, 2.28, 2.33, 2.35, 2.36, 2.57, 2.6, 2.69]}, "next_atom_beyond_those_A": 3.3, "Voronoi_volume_A3": 10.7, "from_the_nearest_Rh_site_A": 0.71, "Bader_charge_e": 1.53}, "Rh_atom_farthest_off_a_site": {"height_A": 0.71, "neighbours_A": {"Si": [2.21], "Rh": [2.51, 2.52, 2.52, 2.57, 2.64, 2.69, 2.83, 2.83]}, "next_atom_beyond_those_A": 2.99, "Voronoi_volume_A3": 13.7, "from_the_nearest_Rh_site_A": 1.4}, "Si_to_that_A": 2.21, "host_atoms_well_off_their_sites": 8, "over_the_lowest_form_eV": {"r²SCAN": 0.15}}, {"form": "G", "Si": {"height_A": 2.14, "neighbours_A": {"Rh": [2.21, 2.26, 2.27, 2.32, 2.35, 2.37, 2.56, 2.58, 2.72]}, "next_atom_beyond_those_A": 3.27, "Voronoi_volume_A3": 10.7, "from_the_nearest_Rh_site_A": 1.06, "Bader_charge_e": 1.53}, "Rh_atom_farthest_off_a_site": {"height_A": 0.62, "neighbours_A": {"Si": [2.27], "Rh": [2.57, 2.57, 2.59, 2.6, 2.61, 2.65, 2.66, 2.76, 2.81, 2.93]}, "next_atom_beyond_those_A": 3.63, "Voronoi_volume_A3": 13.5, "from_the_nearest_Rh_site_A": 1.48}, "Si_to_that_A": 2.27, "host_atoms_well_off_their_sites": 8, "over_the_lowest_form_eV": {"r²SCAN": 0.15}}], "lowest_form_over_the_lowest_state_of_Si_here_eV": {"r²SCAN": 0.48, "PBEsol": 0.62, "RPBE": 0.38}, "main_hops": [{"hop": 1, "between_forms": ["one that isn't listed", "E"], "atoms_that_move_A": [["Rh", 1.4], ["Rh", 1.34], ["Rh", 1.31], ["Rh", 1.21], ["Si", 1.13]], "Si_at_the_top": {"height_A": 1.09, "neighbours_A": {"Rh": [2.22, 2.28, 2.29, 2.29, 2.33, 2.34]}, "next_atom_beyond_those_A": 2.7, "Voronoi_volume_A3": 11.9, "Bader_charge_e": 1.62}, "top_over_the_lowest_form_eV": {"r²SCAN": 1.47}}, {"hop": 2, "between_forms": ["F", "B"], "atoms_that_move_A": [["Rh", 1.41], ["Rh", 1.34], ["Rh", 1.3], ["Rh", 1.2], ["Si", 1.14]], "Si_at_the_top": {"height_A": 1.43, "neighbours_A": {"Rh": [2.23, 2.24, 2.27, 2.32, 2.32, 2.46, 2.51, 2.75, 2.88]}, "next_atom_beyond_those_A": 3.51, "Voronoi_volume_A3": 11.2, "Bader_charge_e": 1.53}, "top_over_its_two_ends_eV": {"r²SCAN": [1.39, 1.53]}, "top_over_the_lowest_form_eV": {"r²SCAN": 1.54}}, {"hop": 3, "between_forms": ["G", "D"], "atoms_that_move_A": [["Si", 3.28]], "Si_at_the_top": {"height_A": 2.45, "neighbours_A": {"Rh": [2.24, 2.25, 2.26, 2.28, 2.29, 2.46, 2.5]}, "next_atom_beyond_those_A": 2.86, "Voronoi_volume_A3": 11.3, "Bader_charge_e": 1.6}, "top_over_its_two_ends_eV": {"r²SCAN": [1.39, 1.41]}, "top_over_the_lowest_form_eV": {"r²SCAN": 1.54}}, {"hop": 4, "between_forms": ["G", "E"], "atoms_that_move_A": [["Si", 3.2]], "Si_at_the_top": {"height_A": 2.24, "neighbours_A": {"Rh": [2.24, 2.24, 2.26, 2.35, 2.38, 2.4, 2.59, 2.63, 2.7]}, "next_atom_beyond_those_A": 3.37, "Voronoi_volume_A3": 11.0, "Bader_charge_e": 1.47}, "top_over_its_two_ends_eV": {"r²SCAN": [1.43, 1.44]}, "top_over_the_lowest_form_eV": {"r²SCAN": 1.58}}], "lowest_route_along_[310]": {"highest_hop": 3, "migration_barrier_eV": {"r²SCAN": 1.54, "PBEsol": 1.62, "RPBE": 1.39}}, "lowest_route_along_[-130]": {"hops_in_a_repeat": 4, "repeat_A": {"[310]": 0.0, "[-130]": 6.01}, "highest_hop": 4, "migration_barrier_eV": {"r²SCAN": 1.58, "PBEsol": 1.62, "RPBE": 1.41}}}], "result": {"in the perfect crystal": {"carried_in_r²SCAN_by": "Si in place of Rh, with one Rh vacancy", "activation_energy_eV": {"r²SCAN": 2.86, "PBEsol": 3.24, "RPBE": 2.62}}, "along [310]": {"carried_in_r²SCAN_by": "Si in place of Rh, with one Rh vacancy", "activation_energy_eV": {"r²SCAN": 1.73, "PBEsol": 1.97, "RPBE": 1.58}}, "along [-130]": {"carried_in_r²SCAN_by": "Si in place of Rh, with one Rh vacancy", "activation_energy_eV": {"r²SCAN": 1.73, "PBEsol": 1.95, "RPBE": 1.57}}, "segregation_energy_eV_negative_if_bound": {"r²SCAN": -0.56, "PBEsol": -0.57, "RPBE": -0.54}, "easiest_top_over_the_lowest_state_in_the_perfect_crystal_eV": {"r²SCAN": 1.17, "PBEsol": 1.38, "RPBE": 1.03}, "easiest_direction_less_the_perfect_crystal_eV": {"r²SCAN": -1.12, "PBEsol": -1.29, "RPBE": -1.04}, "agreement": "The methods agree on the sign. In r²SCAN, PBEsol and RPBE the activation energy is lower along the boundary. They span 0.25 eV, or 19% of the largest.", "with_the_segregation_energy_counted": {"about": "That difference plus the segregation energy is the change in the activation energy of the flux of Si, while it's dilute and in equilibrium with the perfect crystal. A strongly bound one soon fills its sites, and then gains less.", "easiest_direction_less_the_perfect_crystal_eV": {"r²SCAN": -1.68, "PBEsol": -1.86, "RPBE": -1.59}, "agreement": "The methods agree on the sign. In r²SCAN, PBEsol and RPBE that flux has a lower activation energy along the boundary. They span 0.27 eV, or 15% of the largest."}, "log10_rates": {"about": "The common logarithm of (kT/h) exp(−E/kT), per second, with that activation energy as E. The prefactor is assumed, and entropies and correlation are left out, so it may be off by a few powers of ten.", "at_100_C": {"easiest direction": {"r²SCAN": -10.5, "PBEsol": -13.4, "RPBE": -8.3, "spread": 5.1}, "perfect crystal": {"r²SCAN": -25.7, "PBEsol": -30.9, "RPBE": -22.5, "spread": 8.4}}, "at_400_C": {"easiest direction": {"r²SCAN": 0.2, "PBEsol": -1.5, "RPBE": 1.4, "spread": 2.9}, "perfect crystal": {"r²SCAN": -8.3, "PBEsol": -11.1, "RPBE": -6.5, "spread": 4.6}}}}, "structures": {"of": "Si in place of Rh, with one Rh vacancy, at the boundary, relaxed in r²SCAN", "cell_A": [[6.0093, 6.0093, 0.0], [-6.0093, 6.0093, 0.0], [-1.7949, 2.9904, 29.013]], "boundary_at_z_A": 14.51, "symbols": "Rh Rh Rh Rh Rh Rh Rh Rh Rh Rh Rh Rh Rh Rh Rh Rh Rh Rh Rh Rh Rh Rh Rh Rh Rh Rh Rh Rh Rh Rh Rh Rh Rh Rh Rh Rh Rh Rh Rh Rh Rh Rh Rh Rh Rh Rh Rh Rh Rh Rh Rh Rh Rh Rh Rh Rh Rh Rh Rh Rh Rh Rh Rh Rh Rh Rh Rh Rh Rh Rh Rh Rh Rh Rh Rh Rh Rh Rh Rh Rh Rh Rh Rh Rh Rh Rh Rh Rh Rh Rh Rh Rh Rh Rh Rh Rh Rh Rh Rh Rh Rh Rh Rh Rh Rh Rh Rh Rh Rh Rh Rh Rh Rh Rh Rh Rh Rh Rh Rh Rh Rh Rh Rh Rh Rh Rh Rh Rh Rh Rh Rh Rh Rh Rh Rh Rh Rh Rh Rh Rh Rh Rh Rh Rh Rh Rh Rh Rh Si", "lowest_form_A": [[1.2, 3.61, 0.05], [4.21, 0.6, 1.85], [1.78, 5.39, 2.1], [0.62, 1.82, 2.1], [5.42, 4.19, 2.1], [2.99, 3.03, 2.1], [1.83, 5.38, 28.81], [4.2, 4.18, 28.82], [0.62, 3.02, 28.82], [2.99, 7.82, 28.82], [1.2, 9.62, 0.05], [4.21, 6.61, 1.85], [1.78, 11.4, 2.1], [0.62, 7.83, 2.1], [5.42, 10.2, 2.1], [2.99, 9.04, 2.1], [1.83, 11.4, 28.81], [4.2, 10.19, 28.82], [0.62, 9.03, 28.82], [2.99, 13.83, 28.82], [4.79, 2.4, 3.92], [3.6, 4.83, 3.92], [2.4, 1.21, 3.92], [-0.02, 6.02, 3.92], [1.19, 3.62, 3.97], [5.38, 4.23, 5.85], [0.58, 1.81, 5.85], [2.99, 3.02, 5.84], [4.18, 6.63, 5.84], [1.78, 5.44, 5.85], [4.78, 2.44, 7.75], [-0.03, 6.04, 7.75], [2.38, 1.24, 7.75], [3.57, 4.84, 7.76], [1.17, 3.63, 7.76], [4.16, 6.64, 9.66], [1.76, 5.44, 9.67], [0.57, 1.84, 9.67], [5.36, 4.25, 9.66], [2.96, 3.04, 9.67], [4.74, 2.46, 11.55], [-0.04, 6.04, 11.59], [2.35, 7.25, 11.54], [3.52, 4.83, 11.6], [1.15, 3.67, 11.62], [2.9, 3.02, 13.73], [-0.71, 4.33, 13.69], [0.5, 1.87, 13.36], [4.17, 6.68, 13.35], [1.76, 5.47, 13.61], [4.87, 2.37, 15.46], [1.27, 7.13, 15.63], [3.63, 5.85, 15.62], [-0.53, 6.53, 17.42], [0.66, 2.98, 17.4], [4.24, 4.11, 17.42], [3.08, 7.73, 17.43], [1.83, 5.28, 17.38], [2.45, 3.54, 19.33], [0.05, 4.75, 19.34], [3.66, 5.95, 19.33], [-1.15, 2.34, 19.35], [1.25, 7.14, 19.34], [4.25, 4.15, 21.24], [3.06, 7.76, 21.25], [0.64, 2.96, 21.25], [1.86, 5.36, 21.25], [-0.55, 6.56, 21.26], [-1.17, 2.37, 23.16], [2.44, 3.57, 23.16], [0.04, 4.77, 23.16], [1.24, 7.18, 23.16], [3.64, 5.96, 23.16], [-0.57, 6.58, 25.07], [3.03, 7.78, 25.07], [4.24, 4.18, 25.07], [0.62, 2.98, 25.06], [1.83, 5.39, 25.06], [2.42, 3.59, 26.95], [3.63, 6.0, 26.99], [0.01, 4.8, 26.99], [1.2, 7.19, 26.99], [-1.18, 8.38, 26.99], [4.79, 8.41, 3.92], [3.6, 10.84, 3.93], [2.4, 7.22, 3.92], [-0.02, 12.03, 3.92], [1.19, 9.62, 3.96], [5.38, 10.24, 5.84], [0.58, 7.83, 5.85], [2.99, 9.03, 5.85], [4.19, 12.64, 5.84], [1.79, 11.44, 5.85], [4.78, 8.44, 7.75], [-0.02, 12.05, 7.76], [2.37, 7.25, 7.76], [3.58, 10.84, 7.75], [1.16, 9.65, 7.76], [4.17, 12.65, 9.66], [1.76, 11.47, 9.67], [0.56, 7.85, 9.66], [5.38, 10.26, 9.66], [2.96, 9.06, 9.65], [4.76, 8.49, 11.54], [-0.04, 12.05, 11.55], [2.36, 13.28, 11.59], [3.56, 10.87, 11.57], [1.15, 9.67, 11.57], [2.97, 9.03, 13.36], [-0.7, 10.25, 13.4], [0.54, 7.88, 13.38], [4.18, 12.71, 13.37], [1.77, 11.45, 13.58], [4.85, 8.34, 15.44], [1.41, 13.2, 15.58], [3.71, 11.87, 15.61], [0.1, 10.8, 15.67], [2.44, 9.57, 15.68], [-0.54, 12.58, 17.44], [0.64, 8.94, 17.46], [4.29, 10.15, 17.44], [3.11, 13.78, 17.44], [1.88, 11.39, 17.48], [2.46, 9.55, 19.35], [0.05, 10.77, 19.35], [3.68, 11.97, 19.35], [-1.15, 8.36, 19.36], [1.26, 13.17, 19.36], [4.24, 10.18, 21.25], [3.05, 13.77, 21.26], [0.66, 8.96, 21.24], [1.83, 11.37, 21.25], [-0.57, 12.57, 21.25], [-1.17, 8.37, 23.16], [2.44, 9.58, 23.16], [0.04, 10.77, 23.16], [1.23, 13.19, 23.16], [3.64, 11.98, 23.16], [-0.58, 12.59, 25.07], [3.03, 13.78, 25.07], [4.24, 10.19, 25.07], [0.62, 8.98, 25.07], [1.82, 11.4, 25.07], [2.42, 9.6, 26.95], [3.63, 12.0, 26.99], [0.01, 10.81, 26.99], [1.21, 13.2, 26.99], [-1.18, 14.39, 26.99], [1.1, 3.74, 15.19]], "top_of_the_easiest_route_A": [[1.2, 3.61, 0.05], [4.21, 0.6, 1.85], [1.78, 5.39, 2.1], [0.62, 1.82, 2.1], [5.42, 4.19, 2.1], [2.99, 3.03, 2.1], [1.83, 5.38, 28.81], [4.2, 4.18, 28.82], [0.62, 3.02, 28.82], [2.99, 7.82, 28.82], [1.2, 9.62, 0.05], [4.21, 6.61, 1.85], [1.78, 11.4, 2.1], [0.62, 7.83, 2.1], [5.42, 10.2, 2.1], [2.99, 9.04, 2.1], [1.83, 11.4, 28.81], [4.2, 10.19, 28.82], [0.62, 9.03, 28.82], [2.99, 13.83, 28.82], [4.83, 2.38, 3.93], [3.63, 4.81, 3.92], [2.44, 1.19, 3.92], [0.01, 6.0, 3.93], [1.22, 3.59, 3.96], [5.44, 4.19, 5.84], [0.64, 1.77, 5.84], [3.05, 2.98, 5.84], [4.25, 6.58, 5.84], [1.85, 5.39, 5.85], [4.87, 2.37, 7.76], [0.07, 5.96, 7.76], [2.46, 1.16, 7.76], [3.66, 4.77, 7.75], [1.27, 3.56, 7.77], [4.3, 6.57, 9.65], [1.92, 5.35, 9.66], [0.69, 1.75, 9.69], [5.48, 4.19, 9.66], [3.08, 2.96, 9.67], [4.93, 2.32, 11.42], [0.12, 5.98, 11.52], [2.49, 7.13, 11.57], [3.73, 4.68, 11.71], [1.32, 3.59, 11.57], [-0.57, 4.17, 13.32], [0.7, 1.86, 13.4], [4.35, 6.57, 13.41], [1.82, 5.44, 13.54], [4.63, 2.49, 15.55], [1.05, 7.36, 15.25], [3.44, 6.06, 15.63], [-0.11, 4.92, 15.6], [2.23, 3.58, 15.37], [-0.7, 6.69, 17.4], [0.48, 3.07, 17.44], [4.06, 4.26, 17.43], [2.88, 7.86, 17.41], [1.67, 5.48, 17.41], [2.3, 3.66, 19.34], [-0.1, 4.86, 19.34], [3.5, 6.06, 19.35], [-1.31, 2.46, 19.35], [1.1, 7.26, 19.34], [4.12, 4.24, 21.25], [2.93, 7.84, 21.25], [0.51, 3.05, 21.25], [1.72, 5.45, 21.26], [-0.68, 6.65, 21.26], [-1.27, 2.43, 23.16], [2.34, 3.63, 23.16], [-0.06, 4.84, 23.16], [1.14, 7.24, 23.17], [3.55, 6.03, 23.16], [-0.64, 6.63, 25.07], [2.97, 7.82, 25.07], [4.18, 4.22, 25.07], [0.55, 3.02, 25.07], [1.76, 5.43, 25.07], [2.39, 3.61, 26.95], [3.6, 6.02, 26.99], [-0.02, 4.83, 26.99], [1.17, 7.21, 26.99], [-1.22, 8.41, 26.99], [4.82, 8.39, 3.92], [3.63, 10.82, 3.92], [2.44, 7.2, 3.92], [0.01, 12.01, 3.92], [1.22, 9.61, 3.96], [5.44, 10.19, 5.84], [0.64, 7.78, 5.85], [3.06, 8.99, 5.84], [4.25, 12.6, 5.85], [1.85, 11.41, 5.84], [4.89, 8.38, 7.76], [0.05, 11.99, 7.75], [2.48, 7.19, 7.75], [3.67, 10.78, 7.74], [1.26, 9.59, 7.75], [4.26, 12.56, 9.64], [1.88, 11.37, 9.67], [0.72, 7.75, 9.63], [5.48, 10.18, 9.66], [3.1, 8.98, 9.65], [4.89, 8.36, 11.54], [0.11, 11.96, 11.61], [2.59, 13.19, 11.72], [3.67, 10.79, 11.59], [1.3, 9.56, 11.52], [3.04, 8.89, 13.39], [-0.29, 9.63, 13.49], [4.86, 12.84, 13.58], [1.81, 11.33, 13.56], [4.73, 8.46, 15.44], [1.1, 13.22, 15.7], [3.44, 12.06, 15.57], [-0.14, 10.94, 15.59], [2.25, 9.71, 15.62], [-0.74, 12.69, 17.47], [0.48, 9.05, 17.42], [4.1, 10.27, 17.43], [2.89, 13.88, 17.45], [1.68, 11.46, 17.49], [2.31, 9.64, 19.34], [-0.12, 10.86, 19.36], [3.52, 12.06, 19.35], [-1.3, 8.46, 19.34], [1.1, 13.28, 19.36], [4.12, 10.26, 21.25], [2.92, 13.86, 21.24], [0.52, 9.05, 21.25], [1.72, 11.46, 21.25], [-0.68, 12.65, 21.26], [-1.27, 8.44, 23.16], [2.35, 9.64, 23.16], [-0.05, 10.84, 23.16], [1.14, 13.25, 23.16], [3.54, 12.04, 23.16], [-0.64, 12.64, 25.07], [2.96, 13.83, 25.07], [4.18, 10.23, 25.07], [0.56, 9.03, 25.07], [1.76, 11.44, 25.07], [2.39, 9.62, 26.95], [3.6, 12.03, 26.99], [-0.02, 10.84, 26.99], [1.17, 13.22, 26.99], [-1.22, 14.42, 26.99], [3.26, 2.9, 13.34]]}, "run_times": ["search for forms and paths on the learned potential PET-MAD, 25 runs (107 to 151 atoms): 3 to 1,694 s each on 8 vCPUs (AMD EPYC, Intel Xeon).", "search for forms and paths on the learned potential PET-MAD, 2 runs (149 to 151 atoms): 4,605 to 6,930 s each on 16 vCPUs (AMD EPYC).", "force constants on the learned potential PET-MAD, from which DFT's optimiser starts, 35 runs (149 to 151 atoms): 55 to 355 s each on 8 vCPUs (AMD EPYC, Intel Xeon).", "r²SCAN relaxations of forms, paths and saddles in the DFT code, 43 runs (149 to 151 atoms): 13 to 181 s each on one H100.", "r²SCAN single point, with a search for lower electronic states, in the DFT code, 28 runs (107 to 151 atoms): 34 to 80 s each on one H100.", "PBEsol stresses of the perfect crystal, for its lattice, in the DFT code (1 atoms): 6 s on 16 vCPUs (AMD EPYC).", "PBEsol single point, with a search for lower electronic states, in the DFT code, 11 runs (149 to 151 atoms): 29 to 45 s each on one H100.", "RPBE stresses of the perfect crystal, for its lattice, in the DFT code (1 atoms): 5 s on 16 vCPUs (AMD EPYC).", "RPBE single point, with a search for lower electronic states, in the DFT code, 11 runs (149 to 151 atoms): 28 to 35 s each on one H100.", "r²SCAN single point, with a search for lower electronic states, in the DFT code, 2 runs (108 to 150 atoms): 39 to 83 s each on one H200.", "PBEsol single point, with a search for lower electronic states, in the DFT code (150 atoms): 30 s on one H200.", "RPBE single point, with a search for lower electronic states, in the DFT code (150 atoms): 29 s on one H200.", "r²SCAN relaxations of forms, paths and saddles in the DFT code, 4 runs (107 to 108 atoms): 261 to 552 s each on 8 vCPUs (AMD EPYC, Intel Xeon).", "PBEsol single point, with a search for lower electronic states, in the DFT code, 4 runs (107 to 108 atoms): 139 to 1,572 s each on 8 vCPUs (AMD EPYC, AMD EPYC 9755, Intel Xeon).", "RPBE single point, with a search for lower electronic states, in the DFT code, 4 runs (107 to 108 atoms): 259 to 553 s each on 8 vCPUs (AMD EPYC, Intel Xeon)."]}